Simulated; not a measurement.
{"formula": "CdGaSbSe", "space_group": "R3m", "property": "Pockels effect", "method": {"name": "r²SCAN perturbation theory for χ⁽²⁾, the Raman tensors and the Born charges, and r²SCAN+rVV10 finite displacements for the vibrations at Γ, in a clamped cell at 0 K and at low optical frequency", "program": "The DFT code, with our own scripts for combining those by Veithen, Gonze and Ghosez's formula", "known_error": "The error of these figures isn't known, since our tests against measurement counted no such run."}, "notes": ["The values leave out spin–orbit coupling.", "The remaining notes are on the crystal's structure and ground state.", "Without spin–orbit coupling, a narrow gap in r²SCAN+rVV10 of a compound of Sb, Te, Hg or Tl can be too wide as well as too narrow.", "With spin–orbit coupling a gap in r²SCAN+rVV10 is usually too narrow, so it needn't be nearer the real one than the gap without."], "caution": "Some of these results are doubtful; see the notes after them.", "values": {"largest_r_pm_per_V": null, "largest_n3r_pm_per_V": null, "largest_n3r_over_the_permittivity_along_the_field_pm_per_V": null}, "structure": {"cell": {"a": 4.305, "c": 21.238}, "sites": [["Cd", "3a", 0, 0, 0], ["Ga", "3a", 0, 0, 0.4956], ["Sb", "3a", 0, 0, 0.8692], ["Se", "3a", 0, 0, 0.3799]], "relaxed_in": "r²SCAN+rVV10", "starting_structure": "a guess, made by putting other elements into a structure that a learned potential had relaxed, and scaling its cell"}, "ground_state": {"method": "r²SCAN+rVV10", "program": "dft", "energy_above_hull_meV_per_atom": 13, "magnetic_order": "none"}, "notes_on_the_results": {"notes": ["This run failed a check, so its figures are only in these notes, as calculated, and aren't given as values. In r²SCAN+rVV10 the least direct gap is only 0.61 eV, under our limit of 0.7 eV, below which a response of third order depends strongly on the gap, and may not be converged.", "The electrons' response keeps r²SCAN's own gap, which is about 0.6 eV on its k-mesh, though a mesh can miss the band edges. The cell is clamped, as above its acoustic resonances, so the part that a piezoelectric strain adds is left out.", "r in pm/V, with its electrons' and its ions' parts in brackets, and x along a and z along c: r₃₃ = +3.70 (+4.65, −0.95), r₂₂ = −2.75 (−3.65, +0.90), r₅₁ = −1.28 (−1.41, +0.13), r₁₃ = −1.08 (−1.25, +0.17), and symmetry gives the rest.", "The largest coefficient for any polarisation of the light and direction of the field is 3.70 pm/V, for light polarised along c and a field along c. The clamped permittivity along that field is 12.5.", "Of that coefficient, taken as positive, the electrons give +4.65 pm/V and the ions −0.95. The ions' largest parts come from the vibrations at 141 cm⁻¹ (−0.47 pm/V, with its kinetic energy 52% on Cd, 31% on Se and 17% on Ga), 226 cm⁻¹ (−0.31 pm/V, with 63% on Ga and 35% on Se) and 173 cm⁻¹ (−0.17 pm/V, with 66% on Sb, 18% on Cd and 14% on Se).", "The electrons' refractive index n at low frequency is 3.249 for light polarised across c and 3.060 along it. A field E changes the refractive index n by −n³rE/2.", "The product n³r reaches 111 pm/V, for light polarised at θ = 75° from z and φ = −30° from x, and a field at θ = 76° from z and φ = −30° from x. There n is 3.236 and r is 3.29 pm/V, of which the electrons give +4.20 pm/V and the ions −0.91. The ions' largest parts come from the vibrations at 227 cm⁻¹ (−1.32 pm/V, with its kinetic energy 64% on Ga and 36% on Sb) and 162 cm⁻¹ (+0.37 pm/V, with 64% on Se and 35% on Cd).", "The ratio of n³r to the clamped permittivity along the field reaches 8.62 pm/V, for about the same light and field as n³r."]}, "run_times": {"this_property": ["r²SCAN DFPT Raman tensors and χ⁽²⁾ with their ground state (4 atoms, 6×6×6 k-mesh, 10×10×10 k-mesh for the density and further k-points of its own for the field's response): 5.8 min on 16 vCPUs (AMD EPYC).", "r²SCAN+rVV10 finite-difference Γ-point phonons with their ground state (4 atoms, 392 k-points): 27 s on 16 vCPUs (AMD EPYC).", "r²SCAN DFPT permittivity and Born charges with their ground state (4 atoms, 392 k-points, further k-points of its own for the field's response): 45 s on 16 vCPUs (AMD EPYC).", "Together these used 1.9 vCPU-hours."]}}